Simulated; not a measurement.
{"reaction": "RuCl4 + HI → RuHCl4I", "what": "Oxidative addition in the gas: the metal inserts into the I–H bond of HI.", "about": "One reaction of two uncharged molecules in the gas. The first is a precursor for atomic layer or chemical vapour deposition, a fragment of one or the product of its earlier exchanges, and the other a co-reactant, etchant, by-product or radical that it may meet. Such reactions run where doses overlap, and are only analogues of those on a surface. The reaction was listed by rule, so the same pair may react faster in another way, and its molecules may never have been made. Each is taken as a monomer, though some, such as BH3 and many of Al's, dimerise. Formulas show which atoms are joined, and no multiple bonds.", "method": {"program": "PySCF 2.15.1, in Gaussian basis sets with density fitting. Elements beyond Kr have scalar-relativistic core potentials, and lighter ones no relativity.", "search": "The learned potential OrbMol-v2 searched each molecule's shapes, conformers and spins. It sought the path from random guesses with the bonds half made, and by drawing the free molecules together, and followed each saddle down on both sides. Isomers of one complex are taken to interconvert freely.", "structures": "The lowest few forms of each molecule and the lowest path's saddles were relaxed in ωB97X-D3(BJ), in def2-TZVP with def2-SVP on C and H. So were that path's intermediates, and the reactants' complex and the deepest one where the potential binds them by over 34 kJ/mol, in one whole spin. That functional also gave the harmonic vibrations (by finite differences), the dipoles, the Mayer bond orders and the Hirshfeld charges, whose free atoms are spherical, spin-restricted Hartree–Fock ones. A structure that is marked as repeated is ωB97X-V's instead, as are its vibrations.", "energies": "Single points on those structures in def2-TZVPD, with no counterpoise correction. ωB97M-V is the main method, and each molecule has the spin that is lowest in it. Open shells are unrestricted, and so is a singlet saddle, pair's complex or molecule with a partly filled d shell, where ωB97X-D3(BJ) finds that lower. Those states were tested for stability only in that functional, from which the others start. The d⁰ molecules of Cr, Ru and Os were tested too, unless a doubt says otherwise, but are taken as open shells only where all four functionals prefer that by 8 kJ/mol or more, since exact exchange favours it. Other singlet molecules are restricted and untested. r²SCAN has no exact exchange, and usually puts barriers too low. Spin–orbit coupling is left out, but for the levels of free O, OH and halogen atoms, which are from separate first-order PBE0 runs in our DFT code.", "thermal_terms": "Ideal gases at 1 bar, of rigid rotors with unscaled harmonic vibrations, each in one conformer. The entropy of modes under about 100 cm⁻¹ is damped by Grimme's formula. All the methods share these terms.", "rates": "Transition-state theory from the free reactants over each saddle, with Eckart's tunnelling. That is in series with their meeting, as hard spheres 5 Å across, and with the products' parting, by detailed balance with such a meeting (or for a single product, with its falling apart at kT/h). They're forward rates, in the limit of high pressure, with any complex in a steady state. An error of 10 kJ/mol changes one eightfold at 300 °C. The shared entropies' error can be tenfold too, and isn't in the spread."}, "known_errors": ["Against measurements on small molecules, ωB97M-V missed three of our five marks. Its reaction enthalpies are off by 7 kJ/mol on average (8%) in 27 cases with no transition metal, which passed, and by 20 (24%) in 14 with one, which missed. Its 16 rates of abstraction are off threefold on average, which passed. Its 12 other rates are off twentyfold, and their changes between like cases by 106%, which missed. The worst are its only two of transition metals: Ti(NMe2)4 with NH3 is ten million times too slow, for no known reason, and Fe(CO)4 with H2, which changes spin, 20,000 times too fast. Its 20 activation energies are off by 7 kJ/mol (42%), which missed. In that order CCSD(T), which lacks that Ti case, is off by 6%, 16%, elevenfold, eightfold and 21%. Four more cases have no calculated rate. Nearly all the rates are of silanes and germanes, and none is of Mo, W, Ru, Rh or Ir, nor of an exchange between centres, a silylation, an addition to an oxo or a transfer of O.", "In 47 random cases with a rate, most of them small, a separate search from other random starts gave one over ten times higher in 1 (2%), by 300,000 times, and over ten times lower in 2.", "DFT refines only the potential's lowest saddle for a stage, unless that fails. "], "molecules": {"RuCl4": {"spin": "singlet", "other_spins_over_it_kJ_mol": {"quintet": {"ωB97M-V": 25.2, "PW6B95-D3(BJ)": 20.9, "PBE0-D3(BJ)": 6.1, "r²SCAN-D4": -11.8}, "triplet": {"ωB97M-V": 33.0, "PW6B95-D3(BJ)": 28.4, "PBE0-D3(BJ)": 22.0, "r²SCAN-D4": 18.0}}, "charges_e": ["Ru +0.51"], "dipole_D": 0.01, "symmetry_number": 12}, "HI": {"spin": "singlet", "reacting_bonds": ["I–H 1.61 Å, order 0.99"], "charges_e": ["I -0.06"], "dipole_D": 0.51, "symmetry_number": 1}, "RuHCl4I": {"repeated": "So it was repeated in ωB97X-V, which gave any structure and vibrations here. ", "spin": "triplet", "other_spins_over_it_kJ_mol": {"singlet, as one determinant that mixes spins (⟨S²⟩ is 1.01 in ωB97M-V), so the pure spin's gap can be twice this": {"ωB97M-V": 39.5, "PW6B95-D3(BJ)": 48.4, "PBE0-D3(BJ)": 55.4, "r²SCAN-D4": 69.3}}, "reacting_bonds": ["Ru–I 2.78 Å, order 0.72", "Ru–H 1.55 Å, order 0.83"], "charges_e": ["Ru +0.48"], "dipole_D": 2.23, "symmetry_number": 1}}, "the_parted_bond_in_the_product": "I–H 2.64 Å, order 0.04", "reaction_enthalpy_at_298_K_kJ_mol": {"ωB97M-V": 113.3, "PW6B95-D3(BJ)": 88.3, "PBE0-D3(BJ)": 74.9, "r²SCAN-D4": 43.5, "range": "69.8 kJ/mol, 87% of their mean size", "signs": "agree"}, "of_which_zero_point_kJ_mol": 7.5, "reaction_entropy_at_298_K_J_mol_K": -124.3, "ωB97M-V_reaction_free_energy_at_1_bar_kJ_mol": {"100 °C": 159.6, "200 °C": 171.8, "300 °C": 183.8, "400 °C": 195.6}, "paths": [{"whole_spin": "singlet", "tries": 240, "path": "None was found, which doesn't show that the reaction is slow."}, {"whole_spin": "triplet", "tries": 216, "path": "The lowest found. A lower one may exist.", "stages": [{"saddle_between": "the reactants' complex and the product, by descents in DFT", "enthalpy_over_the_free_reactants_at_298_K_kJ_mol": {"ωB97M-V": 141.2, "PW6B95-D3(BJ)": 121.7, "PBE0-D3(BJ)": 107.0, "r²SCAN-D4": 73.8, "range": "67.4 kJ/mol, 61% of their mean size", "signs": "agree"}, "of_which_zero_point_kJ_mol": 5.0, "entropy_at_298_K_J_mol_K": -125.2, "parting": ["I–H 2.51 Å, order 0.06"], "forming": ["Ru–I 3.23 Å, order 0.30", "Ru–H 1.56 Å, order 0.81"], "other_bonds_between_the_two": ["Cl–I 3.04 Å, order 0.21"], "charge_on_the_first_reactants_atoms_e": -0.08, "spin_on_them": 2.78, "structure_Å": "Ru 0.00 0.00 0.00; Cl -0.88 1.91 -0.78; Cl -0.39 -1.72 1.30; Cl -0.39 -1.12 -1.87; Cl 1.13 1.12 1.64; I 2.77 1.41 -0.91; H 1.42 -0.60 -0.22"}]}], "rates": {"whole_spin": "triplet", "caution": "The singlet path has no rate, and may lie lower, so the real rate may be far higher than the one given.", "°C": [100, 200, 300, 400], "log10_rate_constant_cm3_per_molecule_and_s": {"ωB97M-V": [-32.7, -28.3, -25.5, -23.4], "PW6B95-D3(BJ)": [-30.0, -26.2, -23.7, -21.9], "PBE0-D3(BJ)": [-27.9, -24.6, -22.4, -20.8], "r²SCAN-D4": [-23.3, -20.9, -19.3, -18.2], "range": [9.4, 7.4, 6.2, 5.2]}, "ωB97M-V_log10_chance_per_collision": [-23.1, -18.8, -16.0, -13.9], "ωB97M-V_limited_at_300_°C_by": "a saddle", "ωB97M-V_tunnelling_factor_at_the_highest_saddle": [1.0, 1.0, 1.0, 1.0]}, "doubts": ["A single product has to lose its energy in collisions, so at a reactor's low pressure the rate can be far lower, or the product may fall apart in another way.", "The singlet path has no rate, and may lie lower, so the real rate may be far higher than the one given.", "Some of these results are doubtful; see the notes after them."], "notes_on_the_results": {"doubts": ["RuCl4 is lower as a quintet in r²SCAN-D4 (12 kJ/mol), but every method's values are for the singlet.", "RuHCl4I mixes spins (⟨S²⟩ is 2.74 in ωB97M-V, for 2), so one determinant describes it poorly, and nothing was projected out.", "In ωB97X-D3(BJ) RuHCl4I has a triplet form at least 213 kJ/mol lower, in which a new Cl–H bond has formed and a ligand has left the Ru, so it may not last.", "The triplet saddle mixes spins (⟨S²⟩ is 2.98 in ωB97M-V, for 2), so one determinant describes it poorly, and nothing was projected out.", "The rate is the triplet path's, which the reactants in their lowest spins can reach only by a change of spin. That crossing wasn't calculated, and can make it far slower.", "Only one of the two searches found the lowest saddle, and it found no other near it. So this pair's saddles are easily missed, and a far lower one may exist."]}, "run_times": ["search over shapes, conformers and spins, with the learned potential OrbMol-v2, 3 runs (2 to 7 atoms): 7 to 44 s each on 4 vCPUs (AMD EPYC, Intel Xeon).", "ωB97X-D3(BJ) relaxations and vibrations, and single points in four functionals, in PySCF, 2 runs (5 to 7 atoms): 3,400 to 6,244 s each on 16 vCPUs (AMD EPYC).", "ωB97X-D3(BJ) relaxations and vibrations, and single points in four functionals, in PySCF (2 atoms): 11 s on 4 vCPUs (AMD EPYC).", "search for a reaction's path, with the learned potential OrbMol-v2, 4 runs (7 atoms): 137 to 371 s each on 16 vCPUs (AMD EPYC).", "ωB97X-D3(BJ) saddle search and vibrations, and single points in four functionals, in PySCF (7 atoms): 3,989 s on 8 vCPUs (Intel Xeon).", "ωB97X-V relaxations and vibrations, and single points in four functionals, in PySCF (7 atoms): 1,227 s on 32 vCPUs (AMD EPYC)."]}